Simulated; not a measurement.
{"formula": "Hf6Al6N", "space_group": "Fd-3m", "property": "plasma frequency and Fermi velocity", "method": {"name": "r²SCAN", "program": "The DFT code and BoltzTraP2 26.3.1", "known_error": "In our tests on 28 metals, its plasma frequencies missed the measured ones by 13% in the median and were mostly too high, most of all in the magnets Fe and FeSn, at 1.7 and 2.6 times the measured."}, "notes": ["BoltzTraP2 interpolated the bands from 286 irreducible k-points. The sums over the Fermi surface are at 300 K, without spin–orbit coupling. The plasma frequency is Drude's, unscreened. All electrons are taken to have one mean free path λ, which isn't calculated. Correlations that make electrons heavier are left out."], "structure": {"origin_choice": 2, "cell": {"a": 12.122}, "sites": [["Hf", "48f", 0.4357, 0.125, 0.125], ["Al", "16c", 0, 0, 0], ["Al", "32e", 0.2116, 0.2116, 0.2116], ["N", "8b", 0.375, 0.375, 0.375]], "relaxed_in": "r²SCAN", "starting_structure": "a guess, made by putting other elements into another crystal's structure, and relaxing or resizing it with learned potentials"}, "values": {"plasma_frequency_eV": 2.41, "rms_fermi_velocity_1e5_m_per_s": 2.83, "resistivity_times_mean_free_path_1e-16_ohm_m2": 26.1}, "ground_state": {"method": "r²SCAN", "program": "dft", "energy_above_hull_meV_per_atom": 10, "magnetic_order": "none"}, "notes_on_the_results": {"notes": ["On their own k-mesh, these sums have 0.48 states per eV and atom at the Fermi level."]}, "run_times": {"this_property": ["r²SCAN single point with band energies, 9 runs (26 atoms, 5×5×5 k-mesh): from 11 s (bands at 16 k-points) to 79 s (bands at 286 k-points) on 16 vCPUs (AMD EPYC), summing to 7.6 min.", "BoltzTraP2, band interpolation and Boltzmann transport, 5 runs (26 atoms, 11 bands): from 3 s (29 irreducible k-points) to 6 s (286 irreducible k-points) on 4 vCPUs (AMD EPYC), summing to 21 s.", "Together these used 2.0 vCPU-hours."]}}